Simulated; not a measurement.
{"formula": "Ra2SrRuO6", "space_group": "Fm-3m", "property": "orbital make-up of the electronic states", "method": {"name": "r²SCAN, with Löwdin's projections of the states", "program": "our DFT code", "known_error": "In our tests on 61 crystals, our DFT code and VASP agreed within 0.05 eV on a centre and 1 point on a share nine times in ten, but another choice of orbitals often changes a share by 10 to 60% of itself, and typically moves a centre by 0.1 eV, or by 0.3 for an early metal's d and 0.7 for a metal's p."}, "notes": ["Our DFT code projects the states on free atoms' orbitals, made orthogonal by Löwdin's method, and our own script averages over energy, so counts and shares are approximate.", "A shell's centre is the mean energy of the middle 80% of its filled states, over all its element's atoms, and its marks are the means around their 10% and 90% points. Its count includes its share of the bonds, so a formally empty shell has one too.", "What a shell has below the lowest energy that is counted, as in the 2s bands of N, O and F, is left out, so its count can be short.", "Energies are from the Fermi level, and states are counted down to −12 eV. A shell may have gaps between its marks, so its centre is a mean and needn't be a level. Weight in a distant band can pull a mark far out, and the centre too.", "Densities of states are of both spins, and are converged to about 5%, except beside narrow peaks and in dips. Those at the Fermi level are averaged over about 0.1 eV, so beside a steep edge they take in its tail.", "The rest of the states lies in shells that aren't named, such as most elements' outer s, or in no orbital, as between the atoms. Most metals' empty p shells aren't projected on, so their neighbours' counts and shares take in part of that weight.", "The empty d shells of Ra and Sr are projected on for the shares, and not for the counts.", "The d shells of Ra and Sr are wide enough to take in part of the neighbours' states, so their weight at the Fermi level can be too high.", "The values leave out spin–orbit coupling.", "The remaining notes are on the crystal's structure and ground state.", "Nearly all the compounds of Ra from which the hull is built are copies of like elements' compounds, so a missing competing phase is likelier than usual.", "Without a U, r²SCAN can turn an insulating oxide or halide with moments into a metal.", "The magnetic orders were compared without spin–orbit coupling, which is strong on Ru, and can change which is lowest.", "r²SCAN can give a metal moments that are too large, or that the real one lacks, and can choose the wrong order."], "caution": "The crystal's structure or ground state is in some doubt; see the notes after the results.", "values": {"filled_shells": {"Ru 4d": {"electrons_per_atom": 5.4, "centre_eV": -4.77, "lower_mark_eV": -5.7, "upper_mark_eV": -0.7}, "O 2p": {"electrons_per_atom": 5.1, "centre_eV": -2.42, "lower_mark_eV": -5.1, "upper_mark_eV": -1.0}}, "states_at_the_fermi_level_per_eV_per_atom": 0.56, "mean_states_per_eV_per_atom_in_ranges_from_the_fermi_level": {"−1.5 to 0 eV": 0.66, "−0.3 to 0 eV": 0.55, "0 to 0.3 eV": 0.33, "0 to 1.5 eV": 0.27}, "shares_at_the_fermi_level_percent": {"O 2p": 51, "Ru 4d": 39, "Ra 6d": 4, "Sr 4d": 2, "the rest": 4}, "states_at_the_fermi_level_per_eV_per_atom_of_its_element": {"Ra 6d": 0.11, "Sr 4d": 0.087, "Ru 4d": 2.21, "O 2p": 0.48}}, "structure": {"cell": {"a": 8.627}, "sites": [["Ra", "8c", 0.25, 0.25, 0.25], ["Sr", "4a", 0, 0, 0], ["Ru", "4b", 0.5, 0.5, 0.5], ["O", "24e", 0.2778, 0, 0]], "relaxed_in": "r²SCAN", "starting_structure": "a guess, made by putting other elements into another crystal's structure, with its cell estimated from like compounds, by learned potentials and a fit to DFT's volumes"}, "ground_state": {"method": "r²SCAN", "program": "our DFT code", "energy_above_hull_meV_per_atom": 0, "magnetic_order": "antiferromagnetic"}, "notes_on_the_results": {"notes": ["Within 1.5 eV of the Fermi level the density of states, per eV and atom and averaged over about 0.1 eV, is highest (1.43) at the lower end of that range. Unaveraged, it is under 0.002, as in a gap or a very light band, from about +0.18 to +0.83 eV.", "The remaining notes are on the crystal's structure and ground state.", "The Ru ions lie on a symmetry axis and, by a rough count from the net moment, may have their d level partly filled. Uniform strains that split it led to no clearly lower state, but no run started from a Jahn–Teller distortion that alternates from ion to ion. So r²SCAN could have missed a gap that needs such a distortion, or an order of the orbitals or charges.", "In its magnetic order, a distortion strains the crystal by up to 0.5% and shifts atoms by up to 0.02 Å, which is averaged out in the structure that is given."]}, "run_times": {"this_property": ["Our DFT code, r²SCAN single point with density of states, 2 runs (20 atoms, 7×7×7 k-mesh, 13×13×13 k-mesh for the density of states, spin-polarised): 2.2 to 2.3 min each on 16 vCPUs (Intel Xeon).", "Of these, the runs added for the analysis of the shells (methods run: r²SCAN) used 37 vCPU-minutes.", "Of these, the runs added for the analysis of the Fermi level (methods run: r²SCAN) used 35 vCPU-minutes.", "A calculation may also rest on runs that weren't added for it."]}}